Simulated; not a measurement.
{"series": "Pairs of an interstitial F with a defect on a site of Si in silicon, at the charge -1", "what_changes": "the partner", "about": "These values are gathered from the members' own records, and the series may have further members that aren't given here. A pair of members is compared in the methods that have both. The methods disagree on it if two put it in opposite orders, each by more than any stated margin, and it's otherwise too close to tell if one is within that margin. Signs are counted likewise. A percentage is null where the mean size is within the margin. Agreement between methods doesn't show that they're right.", "quantities": [{"quantity": "the relaxation volume with the Fermi level tied to the valence band's edge, in Å³", "methods_and_checks": ["Plane-wave PAW DFT, from supercells' stresses, with each method on its own lattice. Against measurements, and as a share of their mean size, HSE06 missed the volumes of 12 dopants in Si, Ge, GaAs and diamond by 20% on average, the pressure shifts of 16 levels in Si, Ge, GaAs and InP by 19%, and the traceless dipoles of 6 defects in Si and diamond by 26%, with every clear sign right. Most of those levels' shifts are largely the band's own. No other host was checked, and so no oxide or nitride."], "members": [{"member": "Au on a site of Si", "HSE06": 16.0, "DD-r²SCAN": 15.6, "r²SCAN": 15.6}, {"member": "C on a site of Si", "HSE06": -18.5, "DD-r²SCAN": -17.9, "r²SCAN": -17.8}, {"member": "Pt on a site of Si", "HSE06": 5.9, "DD-r²SCAN": 6.0, "r²SCAN": 6.2}, {"member": "Zn on a site of Si", "HSE06": 15.7, "DD-r²SCAN": 14.8, "r²SCAN": 14.6}, {"member": "a vacancy of Si", "HSE06": -1.2, "DD-r²SCAN": -1.0, "r²SCAN": -0.9}], "agreement": {"margin": 0.7, "all methods": {"on_each_member's_sign": {"agree": 5, "disagree": 0}, "on_each_pair's_order": {"agree": 9, "disagree": 0, "too_close_to_tell": 1}}, "DD-r²SCAN against HSE06": {"on_each_member's_sign": {"agree": 5, "disagree": 0}, "on_each_pair's_order": {"agree": 9, "disagree": 0, "too_close_to_tell": 1}, "mean_difference": -0.08, "mean_absolute_difference_as_percent_of_the_mean_size": 3.8, "mean_absolute_difference_in_changes_between_members_as_percent_of_their_mean_size": 4.2}, "r²SCAN against HSE06": {"on_each_member's_sign": {"agree": 5, "disagree": 0}, "on_each_pair's_order": {"agree": 9, "disagree": 0, "too_close_to_tell": 1}, "mean_difference": -0.04, "mean_absolute_difference_as_percent_of_the_mean_size": 4.9, "mean_absolute_difference_in_changes_between_members_as_percent_of_their_mean_size": 5.0}}}]}